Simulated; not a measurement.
{"property": "how strain changes a point defect's energies", "host": "zircon-type HfSiO4", "formula": "HfSiO4", "defect": "P on a site of Si", "symbol": "P_Si", "method": "Plane-wave PAW DFT, in a supercell of 180 sites with one k-point away from Γ, Gaussian smearing of 0.01 eV and no symmetry, at 0 K and without vibrations, dispersion or spin–orbit coupling. Each charge starts from its own lowest site, structure and spin, which a search of many sites, rebonded shapes and random moves had found in r²SCAN and HSE06, without strain and with an older build. HSE06 relaxed the atoms to 0.005 eV/Å without strain, and to 0.01 at each strain of the series. DD-r²SCAN and r²SCAN each moved the atoms again, without strain. Each method has its own lattice and elastic constants, and its cutoff's middle is 510 eV in HSE06, 570 eV in DD-r²SCAN and 570 eV in r²SCAN. DD-r²SCAN is a dielectric-dependent global hybrid on r²SCAN, whose 26.9% of exact exchange is the inverse of r²SCAN's optical permittivity. Each relaxed cell was searched for lower electronic states. A strained one starts from the unstrained structure and magnetic order, so another form may come lower under strain. Dipoles come from the stress less the perfect supercell's, averaged over the defect's own symmetry. Charged formation energies have Kumagai and Oba's correction, with r²SCAN's static permittivity and its slope in the strain. Their dipoles take the band edge's own slope, in place of the program's estimated offset.", "known_error": "Against measurements, and as a share of their mean size, HSE06 missed the volumes of 12 dopants in Si, Ge, GaAs and diamond by 20% on average, the pressure shifts of 16 levels in Si, Ge, GaAs and InP by 19%, and the traceless dipoles of 6 defects in Si and diamond by 26%, with every clear sign right. Most of those levels' shifts are largely the band's own. No other host was checked, and so no oxide or nitride.", "definitions": "Strain and stress are positive in tension. The conventional cell's a lies along x and its b in the plane of x and y, and tensors are listed as xx, yy, zz, yz, xz and xy. The elastic dipole is minus the formation energy's slope in the strain, with the atoms' chemical potentials fixed. The relaxation volume is that energy's slope in the pressure, where 1 Å³ is 6.24 meV/GPa. It's the crystal's change of volume at a fixed number of sites. An atom's listed neighbours are only its nearest, and may leave out bonds that are over about a tenth longer. A charged defect's values depend on where its electrons go, and have the Fermi level tied to the valence band's top unless they name the conduction band. Where a strain splits either edge, dipoles and slopes take its mean, while the series takes the highest valence state and the lowest conduction one. Under biaxial strain the crystal is a film on the named plane with a free face, and under uniaxial stress a bar along the named direction with free sides, both by linear elasticity. Slopes are for the printed orientation under each equivalent plane or direction. The series takes at each sign the one that lowers the energy most, as if the defect could turn. Each charge is oriented and turned by itself, so the difference of two charges' printed slopes needn't be a level's. The values hold only for the printed form and its copies under the host's symmetry. Any form on an unlike site or along an unlike bond wasn't strained, though it can lie close in energy and have slopes of the other sign.", "notes": ["By the search it can also take the charge -5 and -3, at which it wasn't strained."], "host_crystal": {"space_group": "I4_1/amd", "a_b_c_Å": {"HSE06": [6.591, 6.591, 5.958], "DD-r²SCAN": [6.552, 6.552, 5.937], "r²SCAN": [6.581, 6.581, 5.971]}, "volume_per_atom_Å3": {"HSE06": 10.78, "DD-r²SCAN": 10.62, "r²SCAN": 10.78}, "bulk_modulus_GPa": {"HSE06": 231, "DD-r²SCAN": 248, "r²SCAN": 235}, "elastic_constants_in_HSE06_GPa": {"C11": 438, "C12": 66, "C13": 155, "C33": 507, "C44": 116, "C66": 53}, "band_gap_eV": {"HSE06": 7.24, "DD-r²SCAN": 8.67, "r²SCAN": 5.99}, "gap_under_pressure_meV_per_GPa": {"HSE06": 24.6, "DD-r²SCAN": 24.3, "r²SCAN": 24.8}, "dipole_to_add_per_unit_charge_for_the_conduction_band_in_HSE06_eV": [5.8, 5.8, 5.3, 0.0, 0.0, 0.0]}, "states": [{"charge": 1, "net_spin_μB": 0, "structure_in_HSE06": {"point_group_within_0.1_Å": "-42m", "in_words": "One P has 4 O at 1.53 Å, and lies on a site of Si, which in the perfect crystal has 4 neighbours at a mean 1.62 Å.", "nearest_atoms_Å": ["P 0.00 0.00 0.00", "O 0.00 -1.17 0.99", "O -1.17 0.00 -0.99", "O 0.00 1.17 0.99", "O 1.17 0.00 -0.99"]}, "Bader_charges_and_volumes_in_HSE06": "P +3.89 e and 2.7 Å³; the perfect host's Hf +2.85 e and 9.4 Å³; the perfect host's O -1.54 e and 13.1 Å³; the perfect host's Si +3.30 e and 2.8 Å³", "elastic_dipole_eV": {"HSE06": [-1.5, -1.5, -5.7, 0.0, 0.0, 0.0], "DD-r²SCAN": [-1.8, -1.8, -6.0, 0.0, 0.0, 0.0], "r²SCAN": [-1.7, -1.7, -5.7, 0.0, 0.0, 0.0]}, "relaxation_volume_Å3": {"HSE06": -1.7, "DD-r²SCAN": -1.8, "r²SCAN": -1.8}, "relaxation_volume_with_the_Fermi_level_at_the_conduction_band_Å3": {"HSE06": 2.3, "DD-r²SCAN": 2.1, "r²SCAN": 2.2}, "slopes_of_the_formation_energy": {"meV_per_%_of_biaxial_strain": {"(0 0 1)": {"HSE06": -4, "DD-r²SCAN": 0, "r²SCAN": -2}}, "meV_per_%_of_strain_under_uniaxial_stress": {"[1 0 0], [0 1 0]": {"HSE06": -2, "DD-r²SCAN": 0, "r²SCAN": -1}}}}, {"charge": -1, "net_spin_μB": 0, "structure_in_HSE06": {"point_group_within_0.1_Å": "m", "in_words": "One P lies between the sites, with 3 O at 1.56 to 1.58 Å and 1 Si at 2.31 Å. A site of Si, which in the perfect crystal has 4 neighbours at a mean 1.62 Å, is empty, with 3 O at 1.60 to 1.62 Å and 1 O at 1.78 Å from its middle.", "nearest_atoms_Å": ["P 0.00 -0.50 -0.24", "O 0.00 -0.72 1.30", "O -1.18 0.37 -0.84", "O 1.18 0.37 -0.84", "O 0.00 1.77 1.48", "Si 0.00 -2.60 -1.20"]}, "Bader_charges_and_volumes_in_HSE06": "P +2.37 e and 7.0 Å³", "elastic_dipole_eV": {"HSE06": [5.7, 5.1, 14.0, -0.6, 0.0, 0.0], "DD-r²SCAN": [5.7, 4.7, 14.0, -0.8, 0.0, 0.0], "r²SCAN": [5.6, 4.8, 13.6, -0.7, 0.0, 0.0]}, "relaxation_volume_Å3": {"HSE06": 5.0, "DD-r²SCAN": 4.6, "r²SCAN": 4.9}, "relaxation_volume_with_the_Fermi_level_at_the_conduction_band_Å3": {"HSE06": 1.1, "DD-r²SCAN": 0.8, "r²SCAN": 0.9}, "slopes_of_the_formation_energy": {"meV_per_%_of_biaxial_strain": {"(0 0 1)": {"HSE06": -23, "DD-r²SCAN": -18, "r²SCAN": -19}}, "meV_per_%_of_strain_under_uniaxial_stress": {"[1 0 0]": {"HSE06": -14, "DD-r²SCAN": -14, "r²SCAN": -14}, "[0 1 0]": {"HSE06": -8, "DD-r²SCAN": -3, "r²SCAN": -4}}}}], "levels": [{"transition": "(+1/-1)", "above_the_valence_band_eV": {"HSE06": 5.75, "DD-r²SCAN": 6.69, "r²SCAN": 4.87}, "growth_of_its_distance_from_the_valence_band_meV_per_GPa": {"HSE06": 21, "DD-r²SCAN": 20, "r²SCAN": 21}, "growth_of_its_distance_from_the_conduction_band_meV_per_GPa": {"HSE06": 4, "DD-r²SCAN": 4, "r²SCAN": 4}}], "agreement_of_the_methods": "Each of the defect's volumes and slopes has 3 methods. Of the 8 that aren't close to zero, they agree on every sign, and their range is a median 7% of the largest size. They agree on the order of the charges' volumes.", "series_in_HSE06": {"hydrostatic_pressure": {"volume_change_%": [-1.5, 0.0, 1.5], "pressure_GPa": [3.61, 0.0, -3.33], "band_gap_eV": [7.323, 7.238, 7.152], "charge_+1": {"change_in_formation_energy_meV": [-36, 0, 35], "the_same_at_the_conduction_band_meV": [48, 0, -52], "mean_distance_from_P_to_its_4_nearest_O_Å": [1.531, 1.535, 1.538]}, "charge_-1": {"change_in_formation_energy_meV": [102, 0, -114], "mean_distance_from_P_to_its_3_nearest_O_Å": [1.57, 1.575, 1.578]}, "(+1/-1)_above_the_valence_band_eV": [5.816, 5.747, 5.672]}, "biaxial_strain_on_(0 0 1)": {"strain_%": [-2.0, -1.0, 0.0, 1.0, 2.0], "stress_GPa": [-9.11, -4.33, 0.0, 3.88, 7.31], "volume_change_per_unit_strain": 1.39, "band_gap_eV": [7.374, 7.32, 7.238, 7.15, 7.062], "rise_of_the_valence_top_beyond_its_mean_slope_meV": [-2, 1, 0, 5, 11], "charge_+1": {"change_in_formation_energy_meV": [-9, 2, 0, -5, -17], "the_same_at_the_conduction_band_meV": [126, 84, 0, -93, -193], "mean_distance_from_P_to_its_4_nearest_O_Å": [1.529, 1.532, 1.535, 1.537, 1.538]}, "charge_-1": {"change_in_formation_energy_meV": [24, 15, 0, -33, -78], "mean_distance_from_P_to_its_3_nearest_O_Å": [1.568, 1.571, 1.575, 1.577, 1.58]}, "(+1/-1)_above_the_valence_band_eV": [5.763, 5.753, 5.747, 5.733, 5.716]}, "uniaxial_stress_along_[1 0 0]_unless_another_is_named": {"strain_%": [-1.0, 0.0, 1.0], "stress_GPa": [-4.05, 0.0, 3.74], "volume_change_per_unit_strain": 0.66, "band_gap_eV": [7.277, 7.238, 7.197], "charge_+1": {"change_in_formation_energy_meV": [1, 0, -3], "the_same_at_the_conduction_band_meV": [40, 0, -44], "mean_distance_from_P_to_its_4_nearest_O_Å": [1.534, 1.535, 1.536]}, "charge_-1": {"direction": ["[0 1 0]", null, "[1 0 0]"], "change_in_formation_energy_meV": [0, 0, -15], "mean_distance_from_P_to_its_3_nearest_O_Å": [1.573, 1.575, 1.576]}, "(+1/-1)_above_the_valence_band_eV": [5.747, 5.747, 5.741]}}, "run_times": ["HSE06 relaxation and search for lower states of the perfect supercell, in the DFT code (180 atoms): 38 s on one H200.", "HSE06 relaxation and search for lower states, in the DFT code, 2 runs (180 atoms): 45 to 54 s each on one H200.", "HSE06 relaxations and searches for lower states under strain of the perfect supercell, in the DFT code, 4 runs (180 atoms): 69 to 143 s each on one H200.", "HSE06 relaxations and searches for lower states under strain, in the DFT code, 2 runs (180 atoms): 260 to 297 s each on one H200.", "DD-r²SCAN relaxation and search for lower states of the perfect supercell, in the DFT code (180 atoms): 55 s on one H200.", "DD-r²SCAN relaxation and search for lower states, in the DFT code, 2 runs (180 atoms): 59 to 74 s each on one H200.", "r²SCAN relaxation and search for lower states of the perfect supercell, in the DFT code (180 atoms): 201 s on 16 vCPUs (AMD EPYC).", "r²SCAN relaxation and search for lower states, in the DFT code, 2 runs (180 atoms): 213 to 290 s each on 16 vCPUs (AMD EPYC)."]}